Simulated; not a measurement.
{"series": "Adsorption of single atoms on β-Si₃N₄(0001) with 6.0 NH₂ and 6.0 NH per nm²", "what_changes": "the element", "about": "These values are gathered from the members' own records, and the series may have further members that aren't given here. A pair of members is compared in the methods that have both. The methods disagree on it if two put it in opposite orders, each by more than any stated margin, and it's otherwise too close to tell if one is within that margin. Signs are counted likewise. A percentage is null where the mean size is within the margin. Agreement between methods doesn't show that they're right.", "quantities": [{"quantity": "adsorption energy, in eV", "methods_and_checks": ["Plane-wave PAW DFT, with one adsorbate in a periodic slab's cell. A learned potential proposed the poses, r²SCAN+rVV10 relaxed the best, and the other functionals took its lowest structure, which they relaxed again on metals and left as it was elsewhere, so another form may be lower in them. Each value is for the lowest structure found in which the adsorbate stays whole, counted from the clean slab and the free adsorbate, and is negative for binding. A member that reacted in every start, or in effect in its lowest structure, is missing. Reactions weren't searched for and no barrier was calculated, so a member with no remark on a lower product may be only metastable too. Members can also differ in their cell, as each one's coverage shows, and unlike surfaces in their slab's thickness and in how fully they're ended."], "members": [{"member": "H", "note": "0.7 per nm²; H bonded to the surface's N at 1.03 Å; on a denser k-mesh than usual; this state may have a partly filled band, so its energy may depend more than usual on the coverage; its class is unchecked against measurements; its own record has a doubt", "r²SCAN+rVV10": -0.26, "rev-vdW-DF2": -0.49, "RPBE-D3": -0.2}, {"member": "N", "note": "0.7 per nm²; N bonded to the surface's Si at 1.74 Å, hydrogen-bonded, with 1 Si–N bond of the slab opened, reaching below the outermost atoms; the search also met a lower product of a reaction, at -2.68 eV in r²SCAN+rVV10; its class is unchecked against measurements", "r²SCAN+rVV10": -1.35, "rev-vdW-DF2": -1.7, "RPBE-D3": -1.55, "HSE06-D3": -1.4, "ωB97M-V": -1.29}, {"member": "O", "note": "0.7 per nm²; O bonded to the surface's N at 1.40 Å, hydrogen-bonded; the search also met a lower product of a reaction, at -3.13 eV in r²SCAN+rVV10; its class is unchecked against measurements", "r²SCAN+rVV10": -2.35, "rev-vdW-DF2": -2.74, "RPBE-D3": -2.43, "HSE06-D3": -2.25, "ωB97M-V": -2.23}, {"member": "S", "note": "0.7 per nm²; S bonded to the surface's N at 1.82 Å, hydrogen-bonded; the search also met a lower product of a reaction, at -2.08 eV in r²SCAN+rVV10; its class is unchecked against measurements", "r²SCAN+rVV10": -1.92, "rev-vdW-DF2": -2.04, "RPBE-D3": -1.92, "HSE06-D3": -2.02, "ωB97M-V": -1.93}, {"member": "Cl", "note": "0.7 per nm²; hydrogen-bonded; on a denser k-mesh than usual; this state may have a partly filled band, so its energy may depend more than usual on the coverage; its class is unchecked against measurements; its own record has a doubt", "r²SCAN+rVV10": -1.44, "rev-vdW-DF2": -1.59, "RPBE-D3": -1.62}, {"member": "Br", "note": "0.7 per nm²; hydrogen-bonded; on a denser k-mesh than usual; this state may have a partly filled band, so its energy may depend more than usual on the coverage; its class is unchecked against measurements; its own record has a doubt", "r²SCAN+rVV10": -1.02, "rev-vdW-DF2": -1.12, "RPBE-D3": -1.17}], "agreement": {"margin": 0.05, "all methods": {"on_each_member's_sign": {"agree": 6, "disagree": 0}, "on_each_pair's_order": {"agree": 14, "disagree": 1}}, "rev-vdW-DF2 against r²SCAN+rVV10": {"on_each_member's_sign": {"agree": 6, "disagree": 0}, "on_each_pair's_order": {"agree": 14, "disagree": 1}, "mean_difference": -0.223, "mean_absolute_difference_as_percent_of_the_mean_size": 16.1, "mean_absolute_difference_in_changes_between_members_as_percent_of_their_mean_size": 16.8}, "RPBE-D3 against r²SCAN+rVV10": {"on_each_member's_sign": {"agree": 6, "disagree": 0}, "on_each_pair's_order": {"agree": 15, "disagree": 0}, "mean_difference": -0.0917, "mean_absolute_difference_as_percent_of_the_mean_size": 8.0, "mean_absolute_difference_in_changes_between_members_as_percent_of_their_mean_size": 14.4}, "HSE06-D3 against r²SCAN+rVV10": {"on_each_member's_sign": {"agree": 3, "disagree": 0}, "on_each_pair's_order": {"agree": 3, "disagree": 0}, "mean_difference": -0.0167, "mean_absolute_difference_as_percent_of_the_mean_size": 4.4, "mean_absolute_difference_in_changes_between_members_as_percent_of_their_mean_size": 20.0}, "ωB97M-V against r²SCAN+rVV10": {"on_each_member's_sign": {"agree": 3, "disagree": 0}, "on_each_pair's_order": {"agree": 3, "disagree": 0}, "mean_difference": 0.0567, "mean_absolute_difference_as_percent_of_the_mean_size": 3.4, "mean_absolute_difference_in_changes_between_members_as_percent_of_their_mean_size": 13.0}}}]}